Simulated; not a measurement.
{"formula": "AgTeO4", "space_group": "P2/m", "property": "magnetic ground state among collinear orders", "method": {"name": "r²SCAN+rVV10", "program": "dft", "known_error": "On insulators without a U in our tests, it told rightly whether a magnet has a net moment or is an antiferromagnet in 124 of 135, missed measured ordered moments by 0.4 μB on average, and gave an order to 9 of 22 that really have none. Its competing phases and elements may have used any of our builds. Put on one zero, their energies agreed within 0.13 meV per atom in nine of ten, but about one magnetic run in fifty ended in another state."}, "notes": ["The moments are spins alone, and a site's is that within a sphere whose radius is about 0.4 of its atom's shortest bond.", "The values with spin–orbit coupling rest on a further run, with no atom moved and the spins started along c. All the others leave it out.", "Without a U, the gap in r²SCAN+rVV10 of a compound with moments on an open d shell can be several times too narrow."], "caution": "Some of these results are doubtful; see the notes after them.", "structure": {"cell": {"a": 5.078, "b": 3.079, "c": 5.085, "beta": 99.51}, "sites": [["Ag", "1a", 0, 0, 0], ["Te", "1h", 0.5, 0.5, 0.5], ["O", "2m", 0.3636, 0, 0.6888], ["O", "2n", 0.1797, 0.5, 0.2487]], "relaxed_in": "r²SCAN+rVV10", "starting_structure": "a guess, made by putting other elements into another crystal's structure, and relaxing or resizing it with learned potentials"}, "values": {"magnetic_order": "antiferromagnetic", "kind_of_order_is_decided_in_this_method": true, "net_moment_μB_per_formula_unit": 0.0, "site_moments_μB": {"Ag": [0.44, -0.44]}, "with_spin_orbit": {"sizes_of_spin_moments_μB": {"Ag": 0.44}}, "without_it_on_the_same_k_points": {"sizes_of_spin_moments_μB": {"Ag": 0.44}}, "list_of_orders": [{"order": "the ground state's order (spins opposed in all of the Ag–Ag pairs at 3.10 Å, half at 5.09 Å and all at 6.61 Å)", "energy_meV_per_magnetic_atom": -50}, {"order": "spins opposed in all of the Ag–Ag pairs at 3.10 Å, all at 5.09 Å and none at 6.61 Å", "energy_meV_per_magnetic_atom": -44}, {"order": "spins opposed in all of the Ag–Ag pairs at 3.10 Å, half at 5.09 Å and none at 6.61 Å", "energy_meV_per_magnetic_atom": -44}, {"order": "spins opposed in all of the Ag–Ag pairs at 3.10 Å, none at 5.09 Å and none at 6.61 Å", "energy_meV_per_magnetic_atom": -43}, {"order": "no moments", "energy_meV_per_magnetic_atom": 0}]}, "ground_state": {"method": "r²SCAN+rVV10", "program": "dft", "energy_above_hull_meV_per_atom": 95}, "notes_on_the_results": {"notes": ["By their coarse meshes of k-points, the list's energies can be several meV off.", "The crystal's relaxation began in space group Cmmm with 6 atoms in the primitive cell, and didn't keep that symmetry.", "The crystal lies 95 meV per atom above another structure of this formula, one built by analogy with a form of AgNpO₄, in space group P2_1/c.", "Spins are opposed in all of the Ag–Ag pairs at 3.08 Å. The spins form alternating (110) layers, 2.6 Å apart.", "This is the lowest state found from 14 collinear starts. The list's distances and energies, per Ag, are from rougher runs with fewer k-points, on the structure relaxed from parallel spins. With the two compared states relaxed and with the full k-points, this state lies 66 meV per Ag below the state without moments. The list leaves out further states, from +18.5 up. In the list, the state at 0 is a metal.", "By our own fit to the orders' energies, the couplings compete. So a non-collinear order, which this search leaves out, may be lower."]}}